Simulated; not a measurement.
{"formula": "Gd2(CN2)3", "space_group": "R-3c", "property": "refractive index and optical absorption", "method": {"name": "r²SCAN by independent particles, moved to HSE06's gap, without excitons, local fields, phonons or spin–orbit coupling", "program": "dft", "known_error": "We have no test on magnets, and in our tests on 54 other crystals with direct gaps over 1.2 eV, it missed the refractive index measured below the gap by 3% on average."}, "notes": ["Coordinates of k are in the reciprocal axes of the conventional cell.", "The remaining notes are on the crystal's structure and ground state.", "The gap in r²SCAN is typically 20 to 30% too narrow, by our tests.", "r²SCAN can choose the wrong magnetic order, or give one to a crystal that really has none."], "values": {"refractive_index_at_long_wavelengths": 1.87, "electronic_permittivity": 3.51, "refractive_index_at_589_nm": 1.92, "refractive_index_at_589_nm_by_polarisation": {"across c": 1.71, "along c": 2.28}, "birefringence_at_long_wavelengths": 0.516, "birefringence_at_589_nm": 0.565, "abbe_number": 27, "onset_of_direct_absorption_at_1_per_μm_eV": 5.3, "onset_above_band_gap_eV": 0.06, "onset_of_direct_absorption_at_10_per_μm_eV": 5.35, "direct_absorption_at_589_nm_per_μm": 0, "efficiency_of_an_ideal_solar_cell_0.5_μm_thick_by_direct_absorption_percent": 0.0}, "structure": {"cell": {"a": 6.569, "c": 29.904}, "sites": [["Gd", "12c", 0, 0, 0.1629], ["C", "18e", 0.2895, 0, 0.25], ["N", "36f", 0.0084, 0.4178, 0.9549]], "relaxed_in": "r²SCAN", "starting_structure": "a guess, made by putting other elements into another crystal's structure, and relaxing or resizing it with learned potentials"}, "ground_state": {"method": "r²SCAN", "program": "dft", "energy_above_hull_meV_per_atom": 22, "magnetic_order": "antiferromagnetic"}, "notes_on_the_results": {"notes": ["Every transition is moved up by 1.39 eV, which makes the least direct gap 5.30 eV, as in HSE06. The band gap in HSE06 is 5.24 eV, and without phonons nothing is absorbed between the two.", "The transition across r²SCAN's least direct gap, at a point near k = (0.13, 0.44, 1), is weak: its Kane energy 2|p|²/m is 0.12 eV, as a mean over polarisations (0.03 across c and 0.29 along c). That is summed over the 2 transitions within about 0.03 eV of the lowest. The first transition at that point whose mean Kane energy is 1 eV or more lies 0.79 eV higher. But absorption is strong just above that gap, so the transition across the least direct gap doesn't describe the edge.", "Up to 12 eV, the mean ε₂, smoothed by 0.1 eV, has peaks of 3.3 at 5.6 eV, 7.5 at 6.3 eV and 3.6 at 7.7 eV.", "In a magnet one shift for all transitions is crude, and those within an ion's own shell, which colour many such crystals, are missing. Local fields, which are strong in a molecule or a molecular ion, would lower the index most along its bonds, and can halve the birefringence. r²SCAN misplaces the f levels of Gd, so the transitions from or to them are unreliable.", "The onsets share the error of HSE06's gap. In our tests on crystals other than halides to which it gave 4 to 6 eV, HSE06 missed 14 measured band gaps by 0.4 eV on average, nearly always too narrow, and 28 edges of absorption by as much, either way.", "The remaining notes are on the crystal's structure and ground state.", "The crystal lies 22 meV per atom above another structure of this formula, one built by analogy with a form of Sm₂C₃N₆, in space group C2/m."]}, "run_times": {"this_property": ["HSE06 single point with band energies (22 atoms, 16 k-points, bands at 6 k-points, spin-polarised): 1.8 min on 16 vCPUs (Intel Xeon).", "r²SCAN single point with independent-particle optics (22 atoms, 108 k-points, 202 bands, k·p interpolation between the k-points, spin-polarised): 82 s on 16 vCPUs (AMD EPYC).", "r²SCAN single point with independent-particle optics (22 atoms, 108 k-points, 1 k-point for the optics, 90 empty bands, spin-polarised): 1.8 min on 16 vCPUs (Intel Xeon).", "Together these used 79 vCPU-minutes."]}}